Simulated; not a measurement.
{"series": "Reactions with SiH2Cl2 in the gas: exchange of ligands, by its Si–Cl, at a precursor's CH3", "what_changes": "the precursor, which may be a fragment of one or the product of its earlier exchanges, and may never have been made", "about": "These values are gathered from the members' own records, and the series may have further members that aren't given here. A pair of members is compared in the methods that have both. The methods disagree on it if two put it in opposite orders, each by more than any stated margin, and it's otherwise too close to tell if one is within that margin. Signs are counted likewise. A percentage is null where the mean size is within the margin. Agreement between methods doesn't show that they're right.", "quantities": [{"quantity": "the reaction's enthalpy at 298 K, in kJ/mol", "methods_and_checks": ["Single points in def2-TZVPD in PySCF, on ωB97X-D3(BJ) structures (or in a few cases ωB97X-V's) that the learned potential OrbMol-v2 proposed, with harmonic thermal terms. Each is one reaction of free molecules in the gas, which was listed by rule, and the pair may react faster in another way. Against measurements on small molecules, ωB97M-V missed three of our five marks. Its reaction enthalpies are off by 7 kJ/mol on average (8%) in 27 cases with no transition metal, which passed, and by 20 (24%) in 14 with one, which missed. Its 16 rates of abstraction are off threefold on average, which passed. Its 12 other rates are off twentyfold, and their changes between like cases by 106%, which missed. The worst are its only two of transition metals: Ti(NMe2)4 with NH3 is ten million times too slow, for no known reason, and Fe(CO)4 with H2, which changes spin, 20,000 times too fast. Its 20 activation energies are off by 7 kJ/mol (42%), which missed. In that order CCSD(T), which lacks that Ti case, is off by 6%, 16%, elevenfold, eightfold and 21%. Four more cases have no calculated rate. Nearly all the rates are of silanes and germanes, and none is of Mo, W, Ru, Rh or Ir, nor of an exchange between centres, a silylation, an addition to an oxo or a transfer of O."], "members": [{"member": "Al(CH3)2Cl + SiH2Cl2 → Al(CH3)Cl2 + SiH2ClCH3", "ωB97M-V": -68.7, "PW6B95-D3(BJ)": -68.9, "PBE0-D3(BJ)": -69.2, "r²SCAN-D4": -70.7}, {"member": "Al(CH3CH(CH3)O)(CH3)2 + SiH2Cl2 → Al(CH3CH(CH3)O)(CH3)Cl + SiH2ClCH3", "ωB97M-V": -79.9, "PW6B95-D3(BJ)": -81.1, "PBE0-D3(BJ)": -80.7, "r²SCAN-D4": -81.2}, {"member": "AlH(CH3)2 + SiH2Cl2 → AlH(CH3)Cl + SiH2ClCH3", "ωB97M-V": -81.9, "PW6B95-D3(BJ)": -81.9, "PBE0-D3(BJ)": -82.2, "r²SCAN-D4": -83.3}, {"member": "B(CH3)3 + SiH2Cl2 → BCl(CH3)2 + SiH2ClCH3", "ωB97M-V": -9.9, "PW6B95-D3(BJ)": -10.9, "PBE0-D3(BJ)": -11.6, "r²SCAN-D4": -11.0}, {"member": "Ga(CH3)3 + SiH2Cl2 → Ga(CH3)2Cl + SiH2ClCH3", "ωB97M-V": -64.0, "PW6B95-D3(BJ)": -65.9, "PBE0-D3(BJ)": -66.2, "r²SCAN-D4": -66.6}, {"member": "In(CH3)3 + SiH2Cl2 → In(CH3)2Cl + SiH2ClCH3", "ωB97M-V": -75.6, "PW6B95-D3(BJ)": -78.4, "PBE0-D3(BJ)": -78.7, "r²SCAN-D4": -80.9}, {"member": "Nb(CH3)3Cl2 + SiH2Cl2 → Nb(CH3)2Cl3 + SiH2ClCH3", "ωB97M-V": -61.1, "PW6B95-D3(BJ)": -66.1, "PBE0-D3(BJ)": -65.9, "r²SCAN-D4": -67.7}, {"member": "Pt(CH3)2(CO)2 + SiH2Cl2 → Pt(CH3)Cl(CO)2 + SiH2ClCH3", "note": "Its own record has doubts.", "ωB97M-V": -13.6, "PW6B95-D3(BJ)": -15.4, "PBE0-D3(BJ)": -14.9, "r²SCAN-D4": -15.1}, {"member": "Pt(CH3)2(cod) + SiH2Cl2 → Pt(CH3)(cod)Cl + SiH2ClCH3 (cod is 1,5-cyclooctadiene, C8H12)", "note": "Its own record has doubts.", "ωB97M-V": -34.5, "PW6B95-D3(BJ)": -37.3, "PBE0-D3(BJ)": -37.4, "r²SCAN-D4": -36.1}, {"member": "Pt(CH3)3Cp + SiH2Cl2 → Pt(CH3)2CpCl + SiH2ClCH3 (Cp is cyclopentadienyl, C5H5)", "note": "Its own record has doubts.", "ωB97M-V": 16.9, "PW6B95-D3(BJ)": 14.2, "PBE0-D3(BJ)": 14.5, "r²SCAN-D4": 14.8}, {"member": "Pt(MeCp)(CH3)3 + SiH2Cl2 → Pt(MeCp)(CH3)2Cl + SiH2ClCH3 (MeCp is methylcyclopentadienyl, C6H7)", "note": "Its own record has doubts.", "ωB97M-V": 12.7, "PW6B95-D3(BJ)": 9.8, "PBE0-D3(BJ)": 9.5, "r²SCAN-D4": 9.7}, {"member": "Ru(CH3)Cp(CO)2 + SiH2Cl2 → RuCpCl(CO)2 + SiH2ClCH3 (Cp is cyclopentadienyl, C5H5)", "note": "Its own record has doubts.", "ωB97M-V": -15.8, "PW6B95-D3(BJ)": -13.5, "PBE0-D3(BJ)": -10.1, "r²SCAN-D4": -5.5}, {"member": "Si(CH3)3(N(CH3)2) + SiH2Cl2 → SiCl(CH3)2(N(CH3)2) + SiH2ClCH3", "ωB97M-V": -35.5, "PW6B95-D3(BJ)": -35.7, "PBE0-D3(BJ)": -35.9, "r²SCAN-D4": -35.6}, {"member": "Si(CH3)4 + SiH2Cl2 → SiCl(CH3)3 + SiH2ClCH3", "ωB97M-V": -26.9, "PW6B95-D3(BJ)": -26.8, "PBE0-D3(BJ)": -27.2, "r²SCAN-D4": -26.9}, {"member": "SiCl(CH3)3 + SiH2Cl2 → SiCl2(CH3)2 + SiH2ClCH3", "ωB97M-V": -12.6, "PW6B95-D3(BJ)": -12.7, "PBE0-D3(BJ)": -12.9, "r²SCAN-D4": -12.9}, {"member": "SiH(CH3)3 + SiH2Cl2 → SiHCl(CH3)2 + SiH2ClCH3", "ωB97M-V": -20.7, "PW6B95-D3(BJ)": -20.5, "PBE0-D3(BJ)": -20.8, "r²SCAN-D4": -20.5}, {"member": "Sn(CH3)4 + SiH2Cl2 → Sn(CH3)3Cl + SiH2ClCH3", "note": "Its own record has doubts.", "ωB97M-V": -42.7, "PW6B95-D3(BJ)": -44.8, "PBE0-D3(BJ)": -44.7, "r²SCAN-D4": -45.9}, {"member": "Ta(CH3)3Cl2 + SiH2Cl2 → Ta(CH3)2Cl3 + SiH2ClCH3", "ωB97M-V": -65.9, "PW6B95-D3(BJ)": -69.8, "PBE0-D3(BJ)": -69.2, "r²SCAN-D4": -70.4}, {"member": "Ti(CH3)2Cp2 + SiH2Cl2 → Ti(CH3)Cp2Cl + SiH2ClCH3 (Cp is cyclopentadienyl, C5H5)", "note": "Its own record has doubts.", "ωB97M-V": -96.1, "PW6B95-D3(BJ)": -102.5, "PBE0-D3(BJ)": -102.9, "r²SCAN-D4": -103.8}, {"member": "Ti(CH3)Cl3 + SiH2Cl2 → TiCl4 + SiH2ClCH3", "ωB97M-V": -60.5, "PW6B95-D3(BJ)": -69.2, "PBE0-D3(BJ)": -70.5, "r²SCAN-D4": -77.1}, {"member": "W(CH3)6 + SiH2Cl2 → W(CH3)5Cl + SiH2ClCH3", "ωB97M-V": -65.8, "PW6B95-D3(BJ)": -70.3, "PBE0-D3(BJ)": -70.2, "r²SCAN-D4": -70.9}, {"member": "Zn(CH3)2 + SiH2Cl2 → Zn(CH3)Cl + SiH2ClCH3", "ωB97M-V": -69.8, "PW6B95-D3(BJ)": -71.2, "PBE0-D3(BJ)": -71.6, "r²SCAN-D4": -70.1}], "agreement": {"margin": 4.0, "all methods": {"on_each_member's_sign": {"agree": 22, "disagree": 0}, "on_each_pair's_order": {"agree": 199, "disagree": 5, "too_close_to_tell": 27}}, "PW6B95-D3(BJ) against ωB97M-V": {"on_each_member's_sign": {"agree": 22, "disagree": 0}, "on_each_pair's_order": {"agree": 203, "disagree": 0, "too_close_to_tell": 28}, "mean_difference": -2.14, "mean_absolute_difference_as_percent_of_the_mean_size": 5.1, "mean_absolute_difference_in_changes_between_members_as_percent_of_their_mean_size": 7.4}, "PBE0-D3(BJ) against ωB97M-V": {"on_each_member's_sign": {"agree": 22, "disagree": 0}, "on_each_pair's_order": {"agree": 203, "disagree": 0, "too_close_to_tell": 28}, "mean_difference": -2.13, "mean_absolute_difference_as_percent_of_the_mean_size": 5.7, "mean_absolute_difference_in_changes_between_members_as_percent_of_their_mean_size": 8.3}, "r²SCAN-D4 against ωB97M-V": {"on_each_member's_sign": {"agree": 22, "disagree": 0}, "on_each_pair's_order": {"agree": 200, "disagree": 5, "too_close_to_tell": 26}, "mean_difference": -2.54, "mean_absolute_difference_as_percent_of_the_mean_size": 7.4, "mean_absolute_difference_in_changes_between_members_as_percent_of_their_mean_size": 12.3}}}, {"quantity": "the enthalpy of the fastest path's highest saddle over the free reactants at 298 K, in kJ/mol", "methods_and_checks": ["Single points in def2-TZVPD in PySCF, on ωB97X-D3(BJ) structures (or in a few cases ωB97X-V's) that the learned potential OrbMol-v2 proposed, with harmonic thermal terms. Each is one reaction of free molecules in the gas, which was listed by rule, and the pair may react faster in another way. Against measurements on small molecules, ωB97M-V missed three of our five marks. Its reaction enthalpies are off by 7 kJ/mol on average (8%) in 27 cases with no transition metal, which passed, and by 20 (24%) in 14 with one, which missed. Its 16 rates of abstraction are off threefold on average, which passed. Its 12 other rates are off twentyfold, and their changes between like cases by 106%, which missed. The worst are its only two of transition metals: Ti(NMe2)4 with NH3 is ten million times too slow, for no known reason, and Fe(CO)4 with H2, which changes spin, 20,000 times too fast. Its 20 activation energies are off by 7 kJ/mol (42%), which missed. In that order CCSD(T), which lacks that Ti case, is off by 6%, 16%, elevenfold, eightfold and 21%. Four more cases have no calculated rate. Nearly all the rates are of silanes and germanes, and none is of Mo, W, Ru, Rh or Ir, nor of an exchange between centres, a silylation, an addition to an oxo or a transfer of O."], "members": [{"member": "Al(CH3)2Cl + SiH2Cl2 → Al(CH3)Cl2 + SiH2ClCH3", "ωB97M-V": 70.8, "PW6B95-D3(BJ)": 61.8, "PBE0-D3(BJ)": 60.7, "r²SCAN-D4": 63.3}, {"member": "Al(CH3CH(CH3)O)(CH3)2 + SiH2Cl2 → Al(CH3CH(CH3)O)(CH3)Cl + SiH2ClCH3", "ωB97M-V": 64.8, "PW6B95-D3(BJ)": 55.5, "PBE0-D3(BJ)": 55.4, "r²SCAN-D4": 58.4}, {"member": "AlH(CH3)2 + SiH2Cl2 → AlH(CH3)Cl + SiH2ClCH3", "ωB97M-V": 61.5, "PW6B95-D3(BJ)": 52.7, "PBE0-D3(BJ)": 51.1, "r²SCAN-D4": 53.9}, {"member": "B(CH3)3 + SiH2Cl2 → BCl(CH3)2 + SiH2ClCH3", "ωB97M-V": 162.6, "PW6B95-D3(BJ)": 152.0, "PBE0-D3(BJ)": 148.8, "r²SCAN-D4": 158.3}, {"member": "Ga(CH3)3 + SiH2Cl2 → Ga(CH3)2Cl + SiH2ClCH3", "ωB97M-V": 90.1, "PW6B95-D3(BJ)": 83.7, "PBE0-D3(BJ)": 81.6, "r²SCAN-D4": 82.4}, {"member": "In(CH3)3 + SiH2Cl2 → In(CH3)2Cl + SiH2ClCH3", "ωB97M-V": 69.4, "PW6B95-D3(BJ)": 64.1, "PBE0-D3(BJ)": 62.0, "r²SCAN-D4": 60.5}, {"member": "Nb(CH3)3Cl2 + SiH2Cl2 → Nb(CH3)2Cl3 + SiH2ClCH3", "ωB97M-V": 139.6, "PW6B95-D3(BJ)": 128.3, "PBE0-D3(BJ)": 133.9, "r²SCAN-D4": 141.1}, {"member": "Pt(CH3)2(CO)2 + SiH2Cl2 → Pt(CH3)Cl(CO)2 + SiH2ClCH3", "note": "Its own record has doubts.", "ωB97M-V": 160.7, "PW6B95-D3(BJ)": 155.7, "PBE0-D3(BJ)": 159.5, "r²SCAN-D4": 167.6}, {"member": "Pt(CH3)2(cod) + SiH2Cl2 → Pt(CH3)(cod)Cl + SiH2ClCH3 (cod is 1,5-cyclooctadiene, C8H12)", "note": "Its own record has doubts.", "ωB97M-V": 110.5, "PW6B95-D3(BJ)": 102.0, "PBE0-D3(BJ)": 106.6, "r²SCAN-D4": 117.6}, {"member": "Pt(CH3)3Cp + SiH2Cl2 → Pt(CH3)2CpCl + SiH2ClCH3 (Cp is cyclopentadienyl, C5H5)", "note": "Its own record has doubts.", "ωB97M-V": 165.3, "PW6B95-D3(BJ)": 158.5, "PBE0-D3(BJ)": 162.9, "r²SCAN-D4": 162.6}, {"member": "Pt(MeCp)(CH3)3 + SiH2Cl2 → Pt(MeCp)(CH3)2Cl + SiH2ClCH3 (MeCp is methylcyclopentadienyl, C6H7)", "note": "Its own record has doubts.", "ωB97M-V": 155.2, "PW6B95-D3(BJ)": 147.3, "PBE0-D3(BJ)": 154.0, "r²SCAN-D4": 153.3}, {"member": "Ru(CH3)Cp(CO)2 + SiH2Cl2 → RuCpCl(CO)2 + SiH2ClCH3 (Cp is cyclopentadienyl, C5H5)", "note": "Its own record has doubts.", "ωB97M-V": 124.9, "PW6B95-D3(BJ)": 122.6, "PBE0-D3(BJ)": 131.8, "r²SCAN-D4": 137.4}, {"member": "Si(CH3)3(N(CH3)2) + SiH2Cl2 → SiCl(CH3)2(N(CH3)2) + SiH2ClCH3", "ωB97M-V": 177.1, "PW6B95-D3(BJ)": 168.4, "PBE0-D3(BJ)": 176.7, "r²SCAN-D4": 179.7}, {"member": "Si(CH3)4 + SiH2Cl2 → SiCl(CH3)3 + SiH2ClCH3", "ωB97M-V": 217.7, "PW6B95-D3(BJ)": 210.0, "PBE0-D3(BJ)": 211.3, "r²SCAN-D4": 219.6}, {"member": "SiCl(CH3)3 + SiH2Cl2 → SiCl2(CH3)2 + SiH2ClCH3", "ωB97M-V": 226.3, "PW6B95-D3(BJ)": 216.6, "PBE0-D3(BJ)": 216.9, "r²SCAN-D4": 227.1}, {"member": "SiH(CH3)3 + SiH2Cl2 → SiHCl(CH3)2 + SiH2ClCH3", "ωB97M-V": 217.9, "PW6B95-D3(BJ)": 210.0, "PBE0-D3(BJ)": 209.5, "r²SCAN-D4": 218.6}, {"member": "Sn(CH3)4 + SiH2Cl2 → Sn(CH3)3Cl + SiH2ClCH3", "note": "Its own record has doubts.", "ωB97M-V": 144.0, "PW6B95-D3(BJ)": 134.2, "PBE0-D3(BJ)": 136.3, "r²SCAN-D4": 141.3}, {"member": "Ta(CH3)3Cl2 + SiH2Cl2 → Ta(CH3)2Cl3 + SiH2ClCH3", "ωB97M-V": 133.6, "PW6B95-D3(BJ)": 124.3, "PBE0-D3(BJ)": 130.4, "r²SCAN-D4": 138.1}, {"member": "Ti(CH3)2Cp2 + SiH2Cl2 → Ti(CH3)Cp2Cl + SiH2ClCH3 (Cp is cyclopentadienyl, C5H5)", "note": "Its own record has doubts.", "ωB97M-V": 51.2, "PW6B95-D3(BJ)": 39.6, "PBE0-D3(BJ)": 41.7, "r²SCAN-D4": 50.1}, {"member": "Ti(CH3)Cl3 + SiH2Cl2 → TiCl4 + SiH2ClCH3", "ωB97M-V": 118.9, "PW6B95-D3(BJ)": 91.2, "PBE0-D3(BJ)": 94.1, "r²SCAN-D4": 98.0}, {"member": "W(CH3)6 + SiH2Cl2 → W(CH3)5Cl + SiH2ClCH3", "ωB97M-V": 129.7, "PW6B95-D3(BJ)": 119.6, "PBE0-D3(BJ)": 126.9, "r²SCAN-D4": 131.1}, {"member": "Zn(CH3)2 + SiH2Cl2 → Zn(CH3)Cl + SiH2ClCH3", "ωB97M-V": 95.3, "PW6B95-D3(BJ)": 85.4, "PBE0-D3(BJ)": 86.9, "r²SCAN-D4": 87.2}], "agreement": {"margin": 4.0, "all methods": {"on_each_member's_sign": {"agree": 22, "disagree": 0}, "on_each_pair's_order": {"agree": 212, "disagree": 4, "too_close_to_tell": 15}}, "PW6B95-D3(BJ) against ωB97M-V": {"on_each_member's_sign": {"agree": 22, "disagree": 0}, "on_each_pair's_order": {"agree": 219, "disagree": 1, "too_close_to_tell": 11}, "mean_difference": -9.25, "mean_absolute_difference_as_percent_of_the_mean_size": 7.1, "mean_absolute_difference_in_changes_between_members_as_percent_of_their_mean_size": 6.6}, "PBE0-D3(BJ) against ωB97M-V": {"on_each_member's_sign": {"agree": 22, "disagree": 0}, "on_each_pair's_order": {"agree": 217, "disagree": 3, "too_close_to_tell": 11}, "mean_difference": -6.73, "mean_absolute_difference_as_percent_of_the_mean_size": 5.6, "mean_absolute_difference_in_changes_between_members_as_percent_of_their_mean_size": 10.6}, "r²SCAN-D4 against ωB97M-V": {"on_each_member's_sign": {"agree": 22, "disagree": 0}, "on_each_pair's_order": {"agree": 214, "disagree": 3, "too_close_to_tell": 14}, "mean_difference": -1.81, "mean_absolute_difference_as_percent_of_the_mean_size": 4.1, "mean_absolute_difference_in_changes_between_members_as_percent_of_their_mean_size": 13.0}}}]}